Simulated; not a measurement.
{"formula": "YAg2Al3", "space_group": "P6/mmm", "property": "orbital make-up of the electronic states", "method": {"name": "r²SCAN, with Löwdin's projections of the states", "program": "our DFT code", "known_error": "In our tests on 61 crystals, our DFT code and VASP agreed within 0.05 eV on a centre and 1 point on a share nine times in ten, but another choice of orbitals often changes a share by 10 to 60% of itself, and typically moves a centre by 0.1 eV, or by 0.3 for an early metal's d and 0.7 for a metal's p."}, "notes": ["Our DFT code projects the states on free atoms' orbitals, made orthogonal by Löwdin's method, and our own script averages over energy, so counts and shares are approximate.", "A shell's centre is the mean energy of the middle 80% of its filled states, over all its element's atoms, and its marks are the means around their 10% and 90% points. Its count includes its share of the bonds, so a formally empty shell has one too.", "Energies are from the Fermi level, and states are counted down to −12 eV, or −17 for Y 4d and Al 3p. A shell may have gaps between its marks, so its centre is a mean and needn't be a level. Weight in a distant band can pull a mark far out, and the centre too.", "Densities of states are of both spins, and are converged to about 5%, except beside narrow peaks and in dips. Those at the Fermi level are averaged over about 0.1 eV, so beside a steep edge they take in its tail.", "The rest of the states lies in shells that aren't named, such as most elements' outer s, or in no orbital, as between the atoms. Most metals' empty p shells aren't projected on, so their neighbours' counts and shares take in part of that weight.", "The d shell of Y is wide enough to take in part of the neighbours' states, so its weight in the filled states and at the Fermi level can be too high."], "values": {"filled_shells": {"Y 4d": {"electrons_per_atom": 2.1, "centre_eV": -2.48, "lower_mark_eV": -6.9, "upper_mark_eV": -0.5}, "Ag 4d": {"electrons_per_atom": 9.7, "centre_eV": -6.38, "lower_mark_eV": -7.2, "upper_mark_eV": -5.1}, "Al 3p": {"electrons_per_atom": 2.5, "centre_eV": -3.79, "lower_mark_eV": -7.9, "upper_mark_eV": -1.1}}, "states_at_the_fermi_level_per_eV_per_atom": 0.24, "mean_states_per_eV_per_atom_in_ranges_from_the_fermi_level": {"−1.5 to 0 eV": 0.28, "−0.3 to 0 eV": 0.21, "0 to 0.3 eV": 0.26, "0 to 1.5 eV": 0.4}, "shares_at_the_fermi_level_percent": {"Y 4d": 40, "Al 3p": 39, "Ag 4d": 6, "the rest": 16}, "states_at_the_fermi_level_per_eV_per_atom_of_its_element": {"Y 4d": 0.57, "Ag 4d": 0.04, "Al 3p": 0.18}}, "structure": {"cell": {"a": 5.453, "c": 4.343}, "sites": [["Y", "1a", 0, 0, 0], ["Ag", "2c", "1/3", "2/3", 0], ["Al", "3g", 0.5, 0, 0.5]], "relaxed_in": "r²SCAN", "starting_structure": "a guess, made by putting other elements into another crystal's structure, and relaxing or resizing it with learned potentials"}, "ground_state": {"method": "r²SCAN", "program": "our DFT code", "energy_above_hull_meV_per_atom": 0, "magnetic_order": "none"}, "notes_on_the_results": {"notes": ["Within 1.5 eV of the Fermi level the density of states, per eV and atom and averaged over about 0.1 eV, is highest (0.68) at the upper end of that range. Within 1.5 eV of the Fermi level it is lowest (0.20) at −0.30 eV."]}, "run_times": {"this_property": ["Our DFT code, r²SCAN single point with density of states (6 atoms, 8×8×8 k-mesh, 2,940-point k-mesh for the density of states): 13 s on 4 vCPUs (AMD EPYC)."]}}